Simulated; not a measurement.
{"formula": "Mn5Al", "space_group": "Cmmm", "property": "orbital make-up of the electronic states", "method": {"name": "r²SCAN, with Löwdin's projections of the states", "program": "our DFT code", "known_error": "In our tests on 61 crystals, our DFT code and VASP agreed within 0.05 eV on a centre and 1 point on a share nine times in ten, but another choice of orbitals often changes a share by 10 to 60% of itself, and typically moves a centre by 0.1 eV, or by 0.3 for an early metal's d and 0.7 for a metal's p."}, "notes": ["Our DFT code projects the states on free atoms' orbitals, made orthogonal by Löwdin's method, and our own script averages over energy, so counts and shares are approximate.", "A shell's centre is the mean energy of the middle 80% of its filled states, over all its element's atoms, and its marks are the means around their 10% and 90% points. Its count includes its share of the bonds, so a formally empty shell has one too.", "Energies are from the Fermi level, and states are counted down to −12 eV, or −17 for Al 3p. A shell may have gaps between its marks, so its centre is a mean and needn't be a level. Weight in a distant band can pull a mark far out, and the centre too.", "Densities of states are of both spins, and are converged to about 5%, except beside narrow peaks and in dips. Those at the Fermi level are averaged over about 0.1 eV, so beside a steep edge they take in its tail.", "The rest of the states lies in shells that aren't named, such as most elements' outer s, or in no orbital, as between the atoms. Most metals' empty p shells aren't projected on, so their neighbours' counts and shares take in part of that weight.", "The remaining notes are on the crystal's structure and ground state.", "r²SCAN can give a metal moments that are too large, or that the real one lacks, and can choose the wrong order.", "r²SCAN's large moments on Mn made several metals' volumes over 5% too large in our tests."], "caution": "The crystal's structure or ground state is in some doubt; see the notes after the results.", "values": {"filled_shells": {"Mn 3d": {"electrons_per_atom": 5.6, "centre_eV": -3.52, "lower_mark_eV": -4.7, "upper_mark_eV": -1.4}, "Al 3p": {"electrons_per_atom": 3.1, "centre_eV": -3.36, "lower_mark_eV": -6.1, "upper_mark_eV": -0.8}}, "states_at_the_fermi_level_per_eV_per_atom": 0.59, "mean_states_per_eV_per_atom_in_ranges_from_the_fermi_level": {"−1.5 to 0 eV": 0.54, "−0.3 to 0 eV": 0.6, "0 to 0.3 eV": 0.74, "0 to 1.5 eV": 1.28}, "shares_at_the_fermi_level_percent": {"Mn 3d": 73, "Al 3p": 9, "the rest": 18}, "states_at_the_fermi_level_per_eV_per_atom_of_its_element": {"Mn 3d": 0.52, "Al 3p": 0.3}}, "structure": {"cell": {"a": 4.358, "b": 9.27, "c": 4.367}, "sites": [["Mn", "2a", 0, 0, 0], ["Mn", "4i", 0, 0.3326, 0], ["Mn", "4j", 0, 0.1732, 0.5], ["Al", "2c", 0.5, 0, 0.5]], "relaxed_in": "r²SCAN", "starting_structure": "a guess, made by putting other elements into a known structure and scaling its cell"}, "ground_state": {"method": "r²SCAN", "program": "our DFT code", "energy_above_hull_meV_per_atom": 17, "magnetic_order": "antiferromagnetic"}, "notes_on_the_results": {"notes": ["Within 1.5 eV of the Fermi level the density of states, per eV and atom and averaged over about 0.1 eV, is highest (1.83) at +1.40 eV. Within 1.5 eV of the Fermi level it is lowest (0.51) at −1.30 eV.", "The remaining notes are on the crystal's structure and ground state.", "The crystal's relaxation moved far from the starting structure."]}, "run_times": {"this_property": ["Our DFT code, r²SCAN single point with density of states (12 atoms, 256 k-points, 1,575-point k-mesh for the density of states, spin-polarised): 30 s on 16 vCPUs (AMD EPYC)."]}}